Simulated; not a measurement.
{"property": "how strain changes a point defect's energies", "host": "orthorhombic Si2N2O", "formula": "Si2N2O", "defect": "Zn on a site of Si", "symbol": "Zn_Si", "method": "Plane-wave PAW DFT, in a supercell of 160 sites with one k-point away from Γ, Gaussian smearing of 0.01 eV and no symmetry, at 0 K and without vibrations, dispersion or spin–orbit coupling. Each charge starts from its own lowest site, structure and spin, which a search of many sites, rebonded shapes and random moves had found in r²SCAN and HSE06, without strain. HSE06 relaxed the atoms to 0.005 eV/Å without strain, and to 0.01 at each strain of the series. DD-r²SCAN, r²SCAN and HSEsol each moved the atoms again, without strain. Each method has its own lattice and elastic constants, and its cutoff's middle is 510 eV in HSE06, 570 eV in DD-r²SCAN, 570 eV in r²SCAN and 570 eV in HSEsol. DD-r²SCAN is a dielectric-dependent global hybrid on r²SCAN, whose 31.1% of exact exchange is the inverse of r²SCAN's optical permittivity. Each relaxed cell was searched for lower electronic states, with an open shell's net spin held. A strained one starts from the unstrained structure and magnetic order, so another form may come lower under strain. Dipoles come from the stress less the perfect supercell's, averaged over the defect's own symmetry. Charged formation energies have Kumagai and Oba's correction, with r²SCAN's static permittivity and its slope in the strain. Their dipoles take the band edge's own slope, in place of the program's estimated offset.", "known_error": "Against measurements, and as a share of their mean size, HSE06 missed the volumes of 12 dopants in Si, Ge, GaAs and diamond by 20% on average, the pressure shifts of 16 levels in Si, Ge, GaAs and InP by 19%, and the traceless dipoles of 6 defects in Si and diamond by 26%, with every clear sign right. Most of those levels' shifts are largely the band's own. No other host was checked, and so no oxide or nitride.", "definitions": "Strain and stress are positive in tension. The conventional cell's a lies along x and its b in the plane of x and y, and tensors are listed as xx, yy, zz, yz, xz and xy. The elastic dipole is minus the formation energy's slope in the strain, with the atoms' chemical potentials fixed. The relaxation volume is that energy's slope in the pressure, where 1 Å³ is 6.24 meV/GPa. It's the crystal's change of volume at a fixed number of sites. An atom's listed neighbours are only its nearest, and may leave out bonds that are over about a tenth longer. A charged defect's values depend on where its electrons go, and have the Fermi level tied to the valence band's top unless they name the conduction band. Where a strain splits either edge, dipoles and slopes take its mean, while the series takes the highest valence state and the lowest conduction one. Under biaxial strain the crystal is a film on the named plane with a free face, and under uniaxial stress a bar along the named direction with free sides, both by linear elasticity. The values hold only for the printed form and its copies under the host's symmetry. Any form on an unlike site or along an unlike bond wasn't strained, though it can lie close in energy and have slopes of the other sign.", "notes": ["By the search it can also take the charge +1, at which it wasn't strained.", "All the methods share a supercell and k-point that needn't have the host's symmetry. Where an unpaired electron has nearly equal orbitals to choose from, that can pick one or turn the dipole.", "r²SCAN has no value for the charge -1, since its spin was shared out differently."], "host_crystal": {"space_group": "Cmc2_1", "a_b_c_Å": {"HSE06": [8.887, 5.506, 4.857], "DD-r²SCAN": [8.832, 5.474, 4.829], "r²SCAN": [8.885, 5.501, 4.856], "HSEsol": [8.856, 5.485, 4.836]}, "volume_per_atom_Å3": {"HSE06": 11.88, "DD-r²SCAN": 11.67, "r²SCAN": 11.87, "HSEsol": 11.75}, "bulk_modulus_GPa": {"HSE06": 143, "DD-r²SCAN": 147, "r²SCAN": 134, "HSEsol": 139}, "elastic_constants_in_HSE06_GPa": {"C11": 337, "C12": 91, "C13": 59, "C22": 260, "C23": 39, "C33": 337, "C44": 143, "C55": 64, "C66": 80}, "band_gap_eV": {"HSE06": 6.59, "DD-r²SCAN": 8.2, "r²SCAN": 5.63, "HSEsol": 6.57}, "gap_under_pressure_meV_per_GPa": {"HSE06": 57.8, "DD-r²SCAN": 63.2, "r²SCAN": 66.4, "HSEsol": 59.0}, "dipole_to_add_per_unit_charge_for_the_conduction_band_in_HSE06_eV": [11.1, 5.8, 9.1, 0.0, 0.0, 0.0]}, "states": [{"charge": 0, "net_spin_μB": 2, "structure_in_HSE06": {"point_group_within_0.04_Å": "1", "in_words": "One Zn has 1 O at 1.82 Å and 3 N at 1.92 to 2.00 Å, and lies 0.18 Å from a site of Si, which in the perfect crystal has 4 neighbours at a mean 1.70 Å. The host's other largest moves are O by 0.43 Å. The largest moments, in μB, are 0.68 on N and 0.68 on N.", "nearest_atoms_Å": ["Zn 0.00 0.00 0.00", "O 1.71 0.47 -0.41", "N -1.28 1.18 -0.80", "N -0.56 -0.31 1.84", "N -0.53 -1.76 -0.79"]}, "Bader_charges_and_volumes_in_HSE06": "Zn +1.28 e and 10.2 Å³; the perfect host's N -2.39 e and 17.4 Å³; the perfect host's O -1.69 e and 17.7 Å³; the perfect host's Si +3.24 e and 3.0 Å³", "elastic_dipole_eV": {"HSE06": [10.8, 4.9, 9.8, -1.8, 0.5, 0.5], "DD-r²SCAN": [11.2, 5.2, 9.8, -1.9, 0.7, 0.3], "r²SCAN": [8.8, 3.1, 9.4, -1.7, -0.2, 0.5], "HSEsol": [9.9, 3.9, 9.1, -1.7, 0.5, 0.6]}, "relaxation_volume_Å3": {"HSE06": 9.0, "DD-r²SCAN": 9.0, "r²SCAN": 7.9, "HSEsol": 8.2}, "slopes_of_the_formation_energy": {"meV_per_%_of_biaxial_strain": {"(0 0 1)": {"HSE06": -129, "DD-r²SCAN": -137, "r²SCAN": -97, "HSEsol": -113}}, "meV_per_%_of_strain_under_uniaxial_stress": {"[1 0 0]": {"HSE06": -79, "DD-r²SCAN": -82, "r²SCAN": -67, "HSEsol": -74}}}}, {"charge": -1, "net_spin_μB": 1, "structure_in_HSE06": {"point_group_within_0.04_Å": "1", "in_words": "One Zn has 1 O at 1.85 Å and 3 N at 1.91 to 2.03 Å, and lies 0.20 Å from a site of Si, which in the perfect crystal has 4 neighbours at a mean 1.70 Å. The host's other largest moves are O by 0.45 Å. The largest moments, in μB, are 0.68 on N.", "nearest_atoms_Å": ["Zn 0.00 0.00 0.00", "O 1.71 0.41 -0.57", "N -0.46 -0.28 1.83", "N -1.27 1.18 -0.87", "N -0.53 -1.76 -0.86"]}, "Bader_charges_and_volumes_in_HSE06": "Zn +1.26 e and 10.2 Å³", "elastic_dipole_eV": {"HSE06": [14.1, 6.3, 12.2, -1.8, -0.2, -1.2], "DD-r²SCAN": [14.7, 6.8, 12.4, -2.0, -0.2, -1.5], "HSEsol": [13.6, 5.6, 11.7, -1.7, -0.2, -1.1]}, "relaxation_volume_Å3": {"HSE06": 11.5, "DD-r²SCAN": 11.6, "HSEsol": 11.1}, "relaxation_volume_with_the_Fermi_level_at_the_conduction_band_Å3": {"HSE06": 2.2, "DD-r²SCAN": 1.5, "HSEsol": 1.7}, "slopes_of_the_formation_energy": {"meV_per_%_of_biaxial_strain": {"(0 0 1)": {"HSE06": -169, "DD-r²SCAN": -181, "HSEsol": -160}}, "meV_per_%_of_strain_under_uniaxial_stress": {"[1 0 0]": {"HSE06": -104, "DD-r²SCAN": -109, "HSEsol": -102}}}}, {"charge": -2, "net_spin_μB": 0, "structure_in_HSE06": {"point_group_within_0.1_Å": "1", "in_words": "One Zn has 1 O at 1.88 Å and 3 N at 1.93 to 1.96 Å, and lies on a site of Si, which in the perfect crystal has 4 neighbours at a mean 1.70 Å. The host's other largest moves are O by 0.44 Å.", "nearest_atoms_Å": ["Zn 0.00 0.00 0.00", "O 1.74 0.54 -0.48", "N -0.39 -0.20 1.88", "N -1.23 1.27 -0.82", "N -0.40 -1.74 -0.81"]}, "Bader_charges_and_volumes_in_HSE06": "Zn +1.25 e and 10.1 Å³", "elastic_dipole_eV": {"HSE06": [17.3, 9.3, 13.9, -1.1, -1.2, 0.0], "DD-r²SCAN": [18.2, 9.5, 14.2, -1.1, -1.3, 0.0], "r²SCAN": [16.7, 9.5, 14.1, -1.0, -1.2, 0.1], "HSEsol": [17.0, 9.1, 13.4, -1.0, -1.1, 0.0]}, "relaxation_volume_Å3": {"HSE06": 14.4, "DD-r²SCAN": 14.5, "r²SCAN": 15.4, "HSEsol": 14.4}, "relaxation_volume_with_the_Fermi_level_at_the_conduction_band_Å3": {"HSE06": -4.1, "DD-r²SCAN": -5.8, "r²SCAN": -5.9, "HSEsol": -4.5}, "slopes_of_the_formation_energy": {"meV_per_%_of_biaxial_strain": {"(0 0 1)": {"HSE06": -226, "DD-r²SCAN": -239, "r²SCAN": -228, "HSEsol": -224}}, "meV_per_%_of_strain_under_uniaxial_stress": {"[1 0 0]": {"HSE06": -123, "DD-r²SCAN": -132, "r²SCAN": -121, "HSEsol": -123}}}}], "levels": [{"transition": "(0/-1)", "above_the_valence_band_eV": {"HSE06": 1.2, "DD-r²SCAN": 2.14, "HSEsol": 1.17}, "growth_of_its_distance_from_the_valence_band_meV_per_GPa": {"HSE06": 15, "DD-r²SCAN": 16, "HSEsol": 18}, "growth_of_its_distance_from_the_conduction_band_meV_per_GPa": {"HSE06": 42, "DD-r²SCAN": 47, "HSEsol": 41}}, {"transition": "(-1/-2)", "above_the_valence_band_eV": {"HSE06": 1.9, "DD-r²SCAN": 2.86, "HSEsol": 1.87}, "growth_of_its_distance_from_the_valence_band_meV_per_GPa": {"HSE06": 18, "DD-r²SCAN": 18, "HSEsol": 21}, "growth_of_its_distance_from_the_conduction_band_meV_per_GPa": {"HSE06": 39, "DD-r²SCAN": 45, "HSEsol": 38}}], "agreement_of_the_methods": "Each of the defect's volumes and slopes has 3 to 4 methods. Of the 15 that aren't close to zero, they agree on every sign, and their range is a median 12% of the largest size. They agree on the order of the charges' volumes.", "series_in_HSE06": {"hydrostatic_pressure": {"volume_change_%": [-1.5, 0.0, 1.5], "pressure_GPa": [2.08, 0.0, -2.21], "band_gap_eV": [6.716, 6.587, 6.467], "charge_0": {"change_in_formation_energy_meV": [111, 0, -131], "mean_distance_from_Zn_to_its_1_nearest_O_Å": [1.817, 1.82, 1.824]}, "charge_-1": {"change_in_formation_energy_meV": [148, 0, -160], "mean_distance_from_Zn_to_its_1_nearest_O_Å": [1.844, 1.846, 1.849]}, "charge_-2": {"change_in_formation_energy_meV": [191, 0, -195], "mean_distance_from_Zn_to_its_1_nearest_O_Å": [1.879, 1.881, 1.883]}, "(0/-1)_above_the_valence_band_eV": [1.24, 1.203, 1.175], "(-1/-2)_above_the_valence_band_eV": [1.945, 1.902, 1.866]}, "biaxial_strain_on_(0 0 1)": {"strain_%": [-2.0, -1.0, 0.0, 1.0, 2.0], "stress_GPa": [-6.86, -3.59, 0.0, 3.87, 7.85], "volume_change_per_unit_strain": 1.71, "band_gap_eV": [6.892, 6.735, 6.587, 6.447, 6.306], "rise_of_the_valence_top_beyond_its_mean_slope_meV": [-27, -7, 0, -6, -22], "charge_0": {"change_in_formation_energy_meV": [175, 107, 0, -152, -349], "mean_distance_from_Zn_to_its_1_nearest_O_Å": [1.816, 1.818, 1.82, 1.823, 1.827]}, "charge_-1": {"change_in_formation_energy_meV": [286, 154, 0, -185, -405], "mean_distance_from_Zn_to_its_1_nearest_O_Å": [1.842, 1.844, 1.846, 1.85, 1.855]}, "charge_-2": {"change_in_formation_energy_meV": [442, 222, 0, -233, -488], "mean_distance_from_Zn_to_its_1_nearest_O_Å": [1.878, 1.879, 1.881, 1.884, 1.888]}, "(0/-1)_above_the_valence_band_eV": [1.314, 1.251, 1.203, 1.17, 1.147], "(-1/-2)_above_the_valence_band_eV": [2.059, 1.97, 1.902, 1.854, 1.819]}, "uniaxial_stress_along_[1 0 0]": {"strain_%": [-1.0, 0.0, 1.0], "stress_GPa": [-2.97, 0.0, 3.0], "volume_change_per_unit_strain": 0.53, "band_gap_eV": [6.659, 6.587, 6.501], "charge_0": {"change_in_formation_energy_meV": [70, 0, -88], "mean_distance_from_Zn_to_its_1_nearest_O_Å": [1.82, 1.82, 1.821]}, "charge_-1": {"change_in_formation_energy_meV": [95, 0, -111], "mean_distance_from_Zn_to_its_1_nearest_O_Å": [1.847, 1.846, 1.847]}, "charge_-2": {"change_in_formation_energy_meV": [114, 0, -130], "mean_distance_from_Zn_to_its_1_nearest_O_Å": [1.88, 1.881, 1.882]}, "(0/-1)_above_the_valence_band_eV": [1.228, 1.203, 1.18], "(-1/-2)_above_the_valence_band_eV": [1.922, 1.902, 1.884]}}, "run_times": ["HSE06 relaxation and search for lower states of the perfect supercell, in the DFT code (160 atoms): 24 s on one H200.", "HSE06 relaxation and search for lower states, in the DFT code, 3 runs (160 atoms): 25 to 39 s each on one H100.", "HSE06 relaxations and searches for lower states under strain of the perfect supercell, in the DFT code, 3 runs (160 atoms): 44 to 80 s each on one H200.", "HSE06 relaxations and searches for lower states under strain, in the DFT code, 3 runs (160 atoms): 155 to 212 s each on one H100.", "DD-r²SCAN relaxation and search for lower states of the perfect supercell, in the DFT code (160 atoms): 47 s on one H200.", "DD-r²SCAN relaxation and search for lower states, in the DFT code, 3 runs (160 atoms): 35 to 50 s each on one H100.", "r²SCAN relaxation and search for lower states of the perfect supercell, in the DFT code (160 atoms): 101 s on 8 vCPUs (AMD EPYC).", "r²SCAN relaxation and search for lower states, in the DFT code, 3 runs (160 atoms): 181 to 773 s each on 8 vCPUs (Intel Xeon).", "HSEsol relaxation and search for lower states of the perfect supercell, in the DFT code (160 atoms): 34 s on one H200.", "HSEsol relaxation and search for lower states, in the DFT code, 3 runs (160 atoms): 43 to 48 s each on one H100."]}